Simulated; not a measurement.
{"formula": "SmGdV2O8", "space_group": "I-4m2", "property": "band gap", "method": {"name": "HSE06, without phonons or spin–orbit coupling", "program": "our DFT code"}, "notes": ["Real 4f levels can lie within the gap, and absorb light below it.", "HSE06 with spin–orbit coupling isn't set up here for magnets.", "The remaining notes are on the crystal's structure and ground state.", "Sm is calculated as trivalent, with its 4f electrons held in the core, so their moment and levels are left out. Its PAW file is pslibrary's, regenerated with an added f projector that was set by agreement with VASP.", "Sm's empty 4f level may really lie below the conduction band, and narrow the gap.", "r²SCAN can choose the wrong magnetic order, or give one to a crystal that really has none."], "caution": "The crystal's structure or ground state is in some doubt; see the notes after the results.", "values": {"band_gap_eV": 4.48, "gap_type": "direct", "valence_top_at": "Γ", "conduction_bottom_at": "Γ", "least_direct_gap_eV": 4.48, "band_gap_with_spin_orbit_eV": null}, "structure": {"cell": {"a": 7.243, "c": 6.354}, "sites": [["Sm", "2a", 0, 0, 0], ["Gd", "2c", 0, 0.5, 0.25], ["V", "2b", 0, 0, 0.5], ["V", "2d", 0, 0.5, 0.75], ["O", "8i", 0.1824, 0, 0.6706], ["O", "8i", 0.319, 0, 0.0779]], "relaxed_in": "r²SCAN", "starting_structure": "a guess, made by putting other elements into another crystal's structure, and relaxing or resizing it with learned potentials"}, "ground_state": {"method": "r²SCAN", "program": "our DFT code", "energy_above_hull_meV_per_atom": 0, "band_gap_eV": 3.34, "magnetic_order_without_the_4f_moments_of_Sm": "ferromagnetic", "kind_of_order_is_decided_in_this_method": false}, "notes_on_the_results": {"notes": ["Both edges belong to the majority spin.", "The remaining notes are on the crystal's structure and ground state.", "The magnetic order is undecided, since the lowest states are too close to rank with confidence."], "on_the_method": {"known_error": "In our tests on 35 oxides of early transition metals to which it gave over 4 eV, HSE06's gap was always wider than the measured one, mostly an edge of absorption, by 1.0 eV on average."}}, "run_times": {"this_property": ["Our DFT code, HSE06 single point with band energies (12 atoms, 3×3×3 k-mesh, bands at 4 k-points, spin-polarised): 1.7 min on 16 vCPUs (Intel Xeon)."]}}